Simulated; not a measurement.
{"material": "Pna2₁ CdP₂(010) on Ia-3 Sc₂O₃(100)", "family": "junctions of semiconductors and insulators", "design": {"substrate": "Sc2O3", "film": "CdP2", "fit": 1}, "method": "One abrupt interface between two stoichiometric slabs in vacuum, at 0 K, with the film strained to the substrate. Indices are on the axes of each space group's standard setting. Each crystal was relaxed beforehand in r²SCAN+rVV10 in VASP. The learned potential PET-MAD ranked its faces and endings, and with D3 chose the arrangement, and but for magnetic metals and some other magnets set the film's thinning and inner displacements and each slab's far face, which DFT holds as they are. r²SCAN+rVV10 in our DFT code (PAW, 480 eV, dipole correction) relaxed up to 6 Å on each side of the interface, and the same atoms of each slab alone, for up to three pairs of endings. The values are those of the pair with the highest work of separation less the cost of its two cuts, which is the potential's less what the bare slabs gain in DFT. Band edges are those of the unstrained bulk crystals in HSE06, plus any spin–orbit shift from r²SCAN in VASP, lined up by the atoms' potentials in each slab's middle, and followed to the interface along any field there.", "check_against_measurements": {"summary": "The valence offsets were compared with published measurements on 103 pairs, whatever face was measured, and the conduction offsets on 40, many of them derived from measured gaps. They were 0.91 and 0.93 eV off (root mean square). Half of the valence offsets were within 0.38 eV, but 19 missed by over 1 eV, and the worst by 3.9 eV. Sorted afterwards, those with a face that is said to be made neutral by a partly filled plane, or with a warning of a field, did no better than predicting no change, and those with a gap of over 6 eV were about 1.2 eV off. The work and the dipole are unchecked. About a fifth of the library was added after this comparison: most of its magnets, ordered alloys and semimetals, every crystal of over 24 atoms, and those with Pr, Nd or a noble gas.", "properties": {"valence offset": {"bar": "missed, with a mean error in a change of 0.92 eV, against a bar of 0.35 and 1.76 for predicting no change", "least_change_taken_as_resolved": "0.95 eV"}, "conduction offset": {"bar": "missed, with a mean error in a change of 0.70 eV, against a bar of 0.35 and 1.42 for predicting no change", "least_change_taken_as_resolved": "0.95 eV"}}}, "warnings": ["Only those faces of Sc₂O₃ that have small cells were tried, so it may have one of lower energy.", "Nothing tests how far the two crystals would react in time, or whether this interface could be grown. Other faces, endings or oxygen contents can give very different values."], "caution": "Some of these results are doubtful; see the notes after them.", "substrate": {"formula": "Sc2O3", "space_group": "Ia-3", "lattice_lengths_A": [9.841, 9.841, 9.841], "face": "(100)", "cells_in_the_ending": 1, "outer_planes_before_relaxing": "O, Sc₂ at 1.2 Å, Sc₂ at 1.5 Å, O₇ at 2.3 Å (the cut goes through a plane of O₈, and leaves it partly filled, with O)", "on_the_relaxed_bare_face": "each element's outermost atom lies at a depth of 0.0 Å for O and 1.2 Å for Sc", "hse06_gap_eV": 5.69, "r2scan_rvv10_gap_without_spin_orbit_coupling_eV": 4.42, "spin_orbit_coupling_included": false, "bare_ionisation_energy_eV": 6.22, "bare_electron_affinity_eV": 0.53}, "film": {"formula": "CdP2", "space_group": "Pna2_1", "lattice_lengths_A": [9.919, 5.402, 5.17], "face": "(010)", "cells_in_the_ending": 1, "outer_planes_before_relaxing": "Cd, P at 0.9 Å, P at 1.8 Å, CdP at 2.6 Å (the cut goes through a plane of P₂, and leaves it partly filled, with P)", "on_the_relaxed_bare_face": "each element's outermost atom lies at a depth of 0.0 Å for Cd and 0.5 Å for P", "note": "The lattice lengths are the unstrained crystal's, and the bare levels the strained film's.", "hse06_gap_eV": 2.12, "r2scan_rvv10_gap_without_spin_orbit_coupling_eV": 1.6, "spin_orbit_coupling_included": true, "bare_ionisation_energy_eV": 4.36, "bare_electron_affinity_eV": 2.25}, "fit": "2 cells of CdP₂(010) on 1 of Sc₂O₃(100), with [100] along [001], in 96.9 Å² and 244 atoms; the film is strained by −0.8% and −4.8% in the plane and +3.0% along its normal", "values": {"valence_offset_eV": 3.12, "conduction_offset_eV": -0.45, "work_of_separation_J_per_m2": 1.21, "shortest_distance_across_A": 2.21, "interface_dipole_eV": 1.26, "alignment": "straddling (type I), with the lower conduction edge in CdP₂ and the higher valence edge in CdP₂"}, "standard_errors": {}, "definitions": {"valence_offset_eV": "The film's valence edge less the substrate's.", "conduction_offset_eV": "The film's conduction edge less the substrate's.", "work_of_separation_J_per_m2": "The energy to part the interface into two relaxed slabs, with the film still strained.", "shortest_distance_across_A": "The shortest distance between an atom of the substrate and one of the film.", "interface_dipole_eV": "How far joining raises the film's levels against the substrate's, from where a common vacuum level puts them."}, "search": ["the learned potential PET-MAD, with D3's dispersion, relaxed 96 placings of 2 pairs of endings, and has a work of separation of 1.44 J/m² for this one", "Sc₂O₃ ends, before relaxing and in one cell of its face, in O, Sc₂ at 1.2 Å, Sc₂ at 1.5 Å, O₇ at 2.3 Å (the cut goes through a plane of O₈, and leaves it partly filled, with O)", "CdP₂ ends, before relaxing and in one cell of its face, in Cd, P at 0.9 Å, P at 1.8 Å, CdP at 2.6 Å (the cut goes through a plane of P₂, and leaves it partly filled, with P)"], "other_endings": ["in the same DFT with Sc₂O₃ ending in O₂, Sc₂ at 1.2 Å, Sc₂ at 1.5 Å, O₆ at 2.3 Å (the cut goes through a plane of O₈, and leaves it partly filled, with O₂), which ranks 0.21 J/m² behind: valence offset +3.14 eV, conduction offset −0.43 eV, dipole −0.40 eV and work of separation 0.89 J/m², with a bare ionisation energy of 7.90 eV for Sc₂O₃ and Cd–O nearest across (its joined cell's furthest atom, of Cd, moved 2.13 Å; less sure, for a rearranged joined cell)"], "bonding": "shortest distance across 2.21 Å (Cd–O, the film's atom first); contacts within 1.17 times their covalent radii and 0.7 Å of both atoms' shortest: Cd–O 6.2 per nm² at 2.21–2.41 Å, P–Sc 5.2 per nm² at 2.60–3.11 Å", "structure": {"cell_A": [[9.841, 0.0, 0.0], [0.0, 9.841, 0.0], [0.0, 0.0, 56.0]], "symbols": "O Sc Sc Sc Sc O O O O O O O O O O O Sc Sc Sc Sc Sc Sc Sc Sc O O O O O O O O O O O O Sc Sc Sc Sc Sc Sc Sc Sc O O O O O O O O O O O O Sc Sc Sc Sc Sc Sc Sc Sc O O O O O O O O O O O O Sc Sc Sc Sc Sc Sc Sc Sc O O O O O O O O O O O O Sc Sc Sc Sc Sc Sc Sc Sc O O O O O O O O O O O O Sc Sc Sc Sc Sc Sc Sc Sc O O O O O O O O O O O O Sc Sc Sc Sc Sc Sc Sc Sc O O O O O O O O O O O Sc Sc Sc Sc O Cd P P P Cd P P Cd P P Cd P P Cd P P Cd P P Cd P P Cd P P Cd P P Cd P P Cd P P Cd P P Cd P P P Cd Cd P P P Cd P P Cd P P Cd P P Cd P P Cd P P Cd P P Cd P P Cd P P Cd P P Cd P P Cd P P Cd P P P Cd", "substrate_atoms": 160, "positions_from_the_learned_potential_A": [[8.39, 6.14, 7.19], [4.57, 7.18, 8.38], [9.37, 7.32, 8.36], [2.41, 0.12, 8.71], [7.64, 4.93, 8.57], [1.34, 8.16, 8.9], [8.88, 3.5, 9.26], [6.15, 6.56, 9.17], [3.66, 1.53, 9.2], [3.5, 5.94, 9.29], [8.45, 8.69, 9.35], [6.58, 0.97, 9.39], [6.22, 3.91, 9.65], [1.18, 1.06, 9.81], [8.75, 6.11, 9.85], [3.91, 8.7, 9.41], [7.35, 7.49, 10.66], [7.42, 2.4, 10.36], [2.57, 2.32, 10.69], [2.43, 7.29, 10.58], [5.1, 0.45, 10.4], [9.69, 4.53, 10.75], [9.76, 9.53, 10.64], [5.03, 5.15, 10.6], [8.8, 1.18, 11.57], [3.89, 3.72, 11.54], [5.93, 8.7, 11.54], [1.1, 6.07, 11.51], [3.43, 1.04, 11.9], [1.53, 8.73, 11.82], [6.45, 6.02, 11.89], [8.31, 3.84, 11.95], [3.75, 6.43, 11.96], [6.11, 1.56, 11.97], [8.65, 8.36, 12.05], [1.2, 3.4, 11.86], [2.49, 4.91, 12.69], [7.33, 0.06, 12.7], [9.48, 2.44, 13.05], [0.35, 7.39, 13.05], [5.26, 7.39, 13.03], [4.62, 2.43, 13.05], [7.37, 4.92, 13.41], [2.47, 9.83, 13.39], [6.09, 3.4, 14.1], [3.75, 8.32, 14.1], [1.17, 1.52, 14.1], [8.67, 6.44, 14.1], [6.44, 8.78, 14.21], [8.32, 1.07, 14.21], [3.4, 3.85, 14.21], [1.52, 5.99, 14.21], [1.07, 8.67, 14.56], [5.99, 6.09, 14.56], [3.85, 1.17, 14.56], [8.78, 3.75, 14.56], [2.46, 2.46, 15.5], [2.46, 7.38, 15.5], [7.38, 7.38, 15.5], [7.38, 2.46, 15.5], [0.0, 5.27, 15.5], [4.92, 9.49, 15.5], [4.92, 4.57, 15.5], [0.0, 0.35, 15.5], [3.85, 6.09, 16.44], [8.78, 8.67, 16.44], [1.07, 3.75, 16.44], [5.99, 1.17, 16.44], [8.32, 5.99, 16.79], [6.44, 3.85, 16.79], [1.52, 1.07, 16.79], [3.4, 8.78, 16.79], [8.67, 1.52, 16.89], [1.17, 6.44, 16.89], [3.75, 3.4, 16.89], [6.09, 8.32, 16.89], [7.38, 0.0, 17.61], [2.46, 4.92, 17.61], [4.57, 7.38, 17.96], [5.27, 2.46, 17.96], [0.35, 2.46, 17.96], [9.49, 7.38, 17.96], [2.46, 0.0, 18.31], [7.38, 4.92, 18.31], [1.17, 8.32, 19.02], [8.67, 3.4, 19.02], [6.09, 6.44, 19.02], [3.75, 1.52, 19.02], [1.52, 3.85, 19.13], [3.4, 5.99, 19.13], [8.32, 8.78, 19.13], [6.44, 1.07, 19.13], [5.99, 3.75, 19.48], [1.07, 1.17, 19.48], [8.78, 6.09, 19.48], [3.85, 8.67, 19.48], [7.38, 7.38, 20.42], [7.38, 2.46, 20.42], [2.46, 2.46, 20.42], [2.46, 7.38, 20.42], [4.92, 0.35, 20.42], [0.0, 4.57, 20.42], [0.0, 9.49, 20.42], [4.92, 5.27, 20.42], [8.78, 1.17, 21.36], [3.85, 3.75, 21.36], [5.99, 8.67, 21.36], [1.07, 6.09, 21.36], [3.4, 1.07, 21.71], [1.52, 8.78, 21.71], [6.44, 5.99, 21.71], [8.32, 3.85, 21.71], [3.75, 6.44, 21.81], [6.09, 1.52, 21.81], [8.67, 8.32, 21.81], [1.17, 3.4, 21.81], [2.48, 4.91, 22.49], [7.37, 0.02, 22.5], [9.49, 2.46, 22.86], [0.36, 7.41, 22.86], [5.24, 7.39, 22.85], [4.58, 2.46, 22.85], [7.37, 4.93, 23.21], [2.47, 9.81, 23.21], [6.09, 3.44, 23.87], [3.73, 8.3, 23.98], [1.19, 1.49, 23.91], [8.69, 6.45, 24.07], [6.39, 8.83, 24.01], [8.33, 1.09, 24.05], [3.39, 3.83, 24.04], [1.56, 6.01, 23.98], [1.05, 8.67, 24.39], [5.98, 6.14, 24.38], [3.88, 1.14, 24.38], [8.78, 3.77, 24.38], [2.51, 2.39, 25.27], [2.43, 7.39, 25.44], [7.33, 7.56, 25.2], [7.36, 2.52, 25.29], [0.16, 5.28, 25.16], [4.82, 9.45, 25.41], [4.91, 4.62, 25.3], [9.82, 0.34, 25.3], [3.74, 5.98, 26.3], [8.66, 8.78, 26.17], [1.09, 3.71, 26.13], [6.01, 1.17, 26.29], [6.4, 3.86, 26.48], [1.42, 1.15, 26.61], [3.34, 8.76, 26.65], [8.6, 1.65, 26.85], [1.08, 6.32, 26.62], [3.73, 3.28, 26.75], [6.12, 8.28, 26.66], [7.35, 9.82, 27.27], [2.29, 4.86, 27.32], [5.35, 2.68, 27.68], [0.41, 2.52, 27.65], [1.31, 3.9, 28.77], [6.92, 9.14, 48.81], [5.35, 2.39, 48.22], [6.95, 1.21, 47.19], [4.39, 3.67, 46.74], [9.11, 1.69, 45.99], [5.82, 0.09, 45.71], [1.1, 9.84, 45.51], [4.24, 1.96, 44.82], [9.52, 3.62, 44.43], [2.06, 1.08, 43.89], [7.23, 9.25, 43.64], [0.77, 2.56, 42.9], [5.64, 2.6, 42.66], [2.35, 9.26, 41.97], [6.95, 1.11, 41.75], [4.56, 3.57, 41.08], [9.16, 1.88, 40.86], [5.88, 0.14, 40.16], [0.96, 0.14, 39.89], [4.25, 1.88, 39.18], [9.49, 3.57, 38.96], [2.03, 1.1, 38.3], [7.27, 9.25, 38.08], [0.72, 2.6, 37.38], [5.64, 2.6, 37.1], [2.35, 9.26, 36.4], [6.95, 1.11, 36.19], [4.56, 3.57, 35.52], [9.16, 1.88, 35.3], [5.87, 0.14, 34.61], [0.94, 0.11, 34.37], [4.24, 1.87, 33.59], [9.46, 3.57, 33.43], [1.98, 1.11, 32.77], [7.36, 9.46, 32.48], [0.49, 2.4, 31.83], [5.66, 2.84, 31.71], [2.08, 9.25, 30.85], [7.07, 1.46, 30.71], [4.48, 3.69, 30.12], [5.79, 0.44, 29.35], [2.08, 9.62, 28.22], [6.92, 4.22, 48.81], [5.35, 7.32, 48.22], [6.95, 6.13, 47.19], [4.39, 8.6, 46.74], [9.11, 6.62, 45.99], [5.82, 5.01, 45.71], [1.1, 4.92, 45.51], [4.24, 6.88, 44.82], [9.52, 8.54, 44.43], [2.06, 6.0, 43.89], [7.23, 4.33, 43.64], [0.77, 7.48, 42.9], [5.64, 7.53, 42.66], [2.35, 4.34, 41.97], [6.95, 6.03, 41.75], [4.56, 8.49, 41.08], [9.16, 6.8, 40.86], [5.88, 5.06, 40.16], [0.96, 5.07, 39.89], [4.25, 6.8, 39.18], [9.49, 8.49, 38.96], [2.03, 6.02, 38.3], [7.27, 4.33, 38.08], [0.72, 7.52, 37.38], [5.64, 7.53, 37.1], [2.35, 4.34, 36.4], [6.95, 6.03, 36.19], [4.56, 8.49, 35.52], [9.16, 6.8, 35.3], [5.89, 5.06, 34.61], [0.98, 5.05, 34.32], [4.28, 6.78, 33.53], [9.48, 8.46, 33.41], [2.0, 6.03, 32.67], [7.38, 4.59, 32.43], [0.54, 7.4, 31.77], [5.79, 7.62, 31.6], [2.07, 4.13, 30.86], [7.11, 6.26, 30.5], [4.55, 8.66, 30.16], [5.77, 5.18, 29.19], [4.67, 7.25, 27.99]], "relaxed_positions_A": [[8.39, 6.14, 7.19], [4.57, 7.18, 8.38], [9.37, 7.32, 8.36], [2.41, 0.12, 8.71], [7.64, 4.93, 8.57], [1.34, 8.16, 8.9], [8.88, 3.5, 9.26], [6.15, 6.56, 9.17], [3.66, 1.53, 9.2], [3.5, 5.94, 9.29], [8.45, 8.69, 9.35], [6.58, 0.97, 9.39], [6.22, 3.91, 9.65], [1.18, 1.06, 9.81], [8.75, 6.11, 9.85], [3.91, 8.7, 9.41], [7.35, 7.49, 10.66], [7.42, 2.4, 10.36], [2.57, 2.32, 10.69], [2.43, 7.29, 10.58], [5.1, 0.45, 10.4], [9.69, 4.53, 10.75], [9.76, 9.53, 10.64], [5.03, 5.15, 10.6], [8.8, 1.18, 11.57], [3.89, 3.72, 11.54], [5.93, 8.7, 11.54], [1.1, 6.07, 11.51], [3.43, 1.04, 11.9], [1.53, 8.73, 11.82], [6.45, 6.02, 11.89], [8.31, 3.84, 11.95], [3.75, 6.43, 11.96], [6.11, 1.56, 11.97], [8.65, 8.36, 12.05], [1.2, 3.4, 11.86], [2.49, 4.91, 12.69], [7.33, 0.06, 12.7], [9.48, 2.44, 13.05], [0.35, 7.39, 13.05], [5.26, 7.39, 13.03], [4.62, 2.43, 13.05], [7.37, 4.92, 13.41], [2.47, 9.83, 13.39], [6.09, 3.4, 14.1], [3.75, 8.32, 14.1], [1.17, 1.52, 14.1], [8.67, 6.44, 14.1], [6.44, 8.78, 14.21], [8.32, 1.07, 14.21], [3.4, 3.85, 14.21], [1.52, 5.99, 14.21], [1.07, 8.67, 14.56], [5.99, 6.09, 14.56], [3.85, 1.17, 14.56], [8.78, 3.75, 14.56], [2.46, 2.46, 15.5], [2.46, 7.38, 15.5], [7.38, 7.38, 15.5], [7.38, 2.46, 15.5], [0.0, 5.27, 15.5], [4.92, 9.49, 15.5], [4.92, 4.57, 15.5], [0.0, 0.35, 15.5], [3.85, 6.09, 16.44], [8.78, 8.67, 16.44], [1.07, 3.75, 16.44], [5.99, 1.17, 16.44], [8.32, 5.99, 16.79], [6.44, 3.85, 16.79], [1.52, 1.07, 16.79], [3.4, 8.78, 16.79], [8.67, 1.52, 16.89], [1.17, 6.44, 16.89], [3.75, 3.4, 16.89], [6.09, 8.32, 16.89], [7.38, 0.0, 17.61], [2.46, 4.92, 17.61], [4.57, 7.38, 17.96], [5.27, 2.46, 17.96], [0.35, 2.46, 17.96], [9.49, 7.38, 17.96], [2.46, 0.0, 18.31], [7.38, 4.92, 18.31], [1.17, 8.32, 19.02], [8.67, 3.4, 19.02], [6.09, 6.44, 19.02], [3.75, 1.52, 19.02], [1.52, 3.85, 19.13], [3.4, 5.99, 19.13], [8.32, 8.78, 19.13], [6.44, 1.07, 19.13], [5.99, 3.75, 19.48], [1.07, 1.17, 19.48], [8.78, 6.09, 19.48], [3.85, 8.67, 19.48], [7.38, 7.38, 20.42], [7.38, 2.46, 20.42], [2.46, 2.46, 20.42], [2.46, 7.38, 20.42], [4.92, 0.35, 20.42], [0.0, 4.57, 20.42], [0.0, 9.49, 20.42], [4.92, 5.27, 20.42], [8.78, 1.17, 21.36], [3.85, 3.75, 21.36], [5.99, 8.67, 21.36], [1.07, 6.09, 21.36], [3.4, 1.07, 21.71], [1.52, 8.78, 21.71], [6.44, 5.99, 21.71], [8.32, 3.85, 21.71], [3.75, 6.44, 21.81], [6.09, 1.52, 21.81], [8.67, 8.32, 21.81], [1.17, 3.4, 21.81], [2.48, 4.91, 22.5], [7.38, 0.02, 22.52], [9.49, 2.46, 22.88], [0.36, 7.4, 22.88], [5.24, 7.38, 22.87], [4.58, 2.46, 22.87], [7.38, 4.93, 23.24], [2.48, 9.81, 23.22], [6.1, 3.42, 23.92], [3.74, 8.3, 23.97], [1.18, 1.49, 23.88], [8.69, 6.44, 24.08], [6.41, 8.81, 24.02], [8.31, 1.1, 24.05], [3.41, 3.85, 24.03], [1.56, 6.0, 23.99], [1.06, 8.67, 24.38], [5.99, 6.11, 24.39], [3.89, 1.15, 24.37], [8.78, 3.77, 24.4], [2.5, 2.4, 25.26], [2.45, 7.38, 25.45], [7.32, 7.54, 25.23], [7.38, 2.52, 25.35], [0.18, 5.28, 25.21], [4.83, 9.46, 25.41], [4.92, 4.61, 25.35], [9.83, 0.34, 25.29], [3.78, 6.0, 26.31], [8.66, 8.77, 26.13], [1.11, 3.71, 26.15], [6.02, 1.15, 26.31], [6.39, 3.84, 26.58], [1.45, 1.13, 26.56], [3.33, 8.81, 26.61], [8.63, 1.64, 26.84], [1.12, 6.33, 26.64], [3.73, 3.25, 26.71], [6.12, 8.27, 26.68], [7.39, 9.79, 27.27], [2.35, 4.86, 27.39], [5.3, 2.6, 27.69], [0.46, 2.46, 27.65], [1.33, 3.84, 28.77], [6.66, 8.86, 48.86], [5.09, 2.11, 48.27], [6.69, 0.93, 47.25], [4.13, 3.39, 46.79], [8.84, 1.41, 46.04], [5.56, -0.19, 45.76], [0.84, 9.56, 45.57], [3.98, 1.68, 44.88], [9.26, 3.34, 44.48], [1.79, 0.8, 43.95], [6.97, 8.97, 43.7], [0.51, 2.28, 42.95], [5.38, 2.32, 42.72], [2.09, 8.98, 42.02], [6.69, 0.83, 41.8], [4.3, 3.29, 41.13], [8.9, 1.6, 40.91], [5.62, -0.14, 40.21], [0.7, -0.14, 39.94], [3.99, 1.6, 39.24], [9.23, 3.29, 39.02], [1.77, 0.82, 38.35], [7.01, 8.97, 38.13], [0.46, 2.32, 37.43], [5.38, 2.32, 37.15], [2.09, 8.98, 36.46], [6.69, 0.83, 36.24], [4.3, 3.29, 35.57], [8.9, 1.6, 35.35], [5.59, -0.14, 34.66], [0.7, -0.14, 34.39], [3.86, 1.54, 33.79], [9.14, 3.3, 33.43], [1.69, 0.84, 32.74], [7.07, 8.92, 32.7], [0.23, 2.18, 31.81], [5.33, 2.52, 31.87], [1.77, 8.99, 30.81], [6.9, 1.18, 31.22], [4.09, 2.79, 30.17], [6.05, 0.31, 29.47], [1.95, 9.51, 28.2], [6.66, 3.94, 48.86], [5.09, 7.04, 48.27], [6.69, 5.85, 47.25], [4.13, 8.32, 46.79], [8.84, 6.34, 46.04], [5.56, 4.73, 45.76], [0.84, 4.64, 45.57], [3.98, 6.6, 44.88], [9.26, 8.26, 44.48], [1.79, 5.72, 43.95], [6.97, 4.05, 43.7], [0.51, 7.2, 42.95], [5.38, 7.25, 42.72], [2.09, 4.06, 42.02], [6.69, 5.75, 41.8], [4.3, 8.21, 41.13], [8.9, 6.52, 40.91], [5.62, 4.78, 40.21], [0.7, 4.79, 39.94], [3.99, 6.52, 39.24], [9.23, 8.21, 39.02], [1.77, 5.74, 38.35], [7.01, 4.05, 38.13], [0.46, 7.24, 37.43], [5.38, 7.25, 37.15], [2.09, 4.06, 36.46], [6.69, 5.75, 36.24], [4.3, 8.21, 35.57], [8.9, 6.52, 35.35], [5.62, 4.79, 34.63], [0.7, 4.74, 34.33], [3.99, 6.54, 33.62], [9.3, 8.16, 33.46], [1.76, 5.74, 32.71], [7.09, 4.41, 32.41], [0.31, 7.1, 31.77], [5.43, 7.33, 31.56], [1.84, 3.94, 30.92], [6.42, 5.78, 30.32], [4.47, 8.71, 30.18], [4.7, 4.78, 29.43], [4.61, 7.32, 28.02]], "largest_force_eV_per_A": 0.075}, "notes_on_the_results": {"warnings": ["Sc₂O₃'s bare levels, and so the dipole, are those of its partly filled plane, and may be far from a real surface's. So may the line-up, where the crystals hardly bond.", "CdP₂'s bare levels, and so the dipole, are those of its partly filled plane, and may be far from a real surface's. So may the line-up, where the crystals hardly bond.", "The joined cell has rearranged, moving an atom of Cd in CdP₂ by 2.8 Å, and another search could end elsewhere.", "The crystals have begun to react or mix, and the values include that. These atoms have lost at least half of their shortest bonds to their own crystal, and are bonded to the other: 1 Cd of CdP₂ (from P to O)."]}, "run_times": ["structure search with the learned potential PET-MAD and D3 (244 atoms): 1,175 s on 16 vCPUs (AMD EPYC).", "r²SCAN+rVV10 potentials and edges of a bulk crystal in our DFT code, 2 runs (12 to 40 atoms): 7 to 10 s each on 16 vCPUs (AMD EPYC, Intel Xeon).", "HSE06 band edges of a bulk crystal in our DFT code (40 atoms): 41 s on 60 vCPUs (AMD EPYC).", "HSE06 band edges of a bulk crystal in our DFT code (12 atoms): 13 s on 16 vCPUs (AMD EPYC).", "r²SCAN+rVV10 relaxation of a slab in our DFT code, 7 runs (84 to 244 atoms): 117 to 4,245 s each on 16 vCPUs (AMD EPYC, Intel Xeon).", "r²SCAN+rVV10 single point of a slab in our DFT code, 5 runs (84 to 244 atoms): 28 to 382 s each on 16 vCPUs (AMD EPYC, Intel Xeon)."]}